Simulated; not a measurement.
{"formula": "Y4Ge3Si", "space_group": "Pmm2", "property": "Bader charges", "method": {"name": "r²SCAN, with Bader's analysis of the density", "program": "our DFT code", "known_error": "In our tests on over 100 crystals, our DFT code's and VASP's mean charges of an element differed by 0.01 e in the median, and by about 0.3 e at most, in perchlorates, where our DFT code's match a calculation with all the electrons."}, "notes": ["A Bader charge is not an oxidation state: in a salt it's usually smaller, and in an alloy it also counts how the atoms share the space.", "Our own script averages the atoms' charges, and gives any maximum of the density on a bond between two like atoms of a non-metal or metalloid to those atoms.", "Electrons between the atoms, as in an electride, count as an atom's unless the density has a maximum there."], "values": {"mean_charges_e": {"Y": 1.53, "Ge": -1.54, "Si": -1.49}, "mean_basin_volumes_Å3": {"Y": 16.9, "Ge": 28.1, "Si": 27.6}}, "structure": {"cell": {"a": 3.918, "b": 4.293, "c": 10.683}, "sites": [["Y", "1a", 0, 0, 0], ["Y", "1b", 0, 0.5, 0.4993], ["Y", "1c", 0.5, 0, 0.2762], ["Y", "1d", 0.5, 0.5, 0.7795], ["Ge", "1a", 0, 0, 0.7223], ["Ge", "1b", 0, 0.5, 0.2184], ["Ge", "1c", 0.5, 0, 0.5539], ["Si", "1d", 0.5, 0.5, 0.0582]], "relaxed_in": "r²SCAN", "starting_structure": "a guess, made by putting other elements into another crystal's structure, and relaxing or resizing it with learned potentials"}, "ground_state": {"method": "r²SCAN", "program": "our DFT code", "energy_above_hull_meV_per_atom": 5, "magnetic_order": "none"}, "run_times": {"this_property": ["Our DFT code, r²SCAN single point with Bader charges (8 atoms, 528 k-points): 33 s on 4 vCPUs (AMD EPYC)."]}}